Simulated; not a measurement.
{"material": "I4₁/amd MoB(001) on R-3m SrNiF₆(11-20)", "family": "metals on semiconductors and insulators", "design": {"substrate": "SrNiF6", "film": "MoB", "fit": 1}, "method": "One abrupt interface between two stoichiometric slabs in vacuum, at 0 K, with the film strained to the substrate. Indices are on the axes of each space group's standard setting. Each crystal was relaxed beforehand in r²SCAN+rVV10 in VASP. The learned potential PET-MAD ranked its faces and endings, and with D3 chose the arrangement, and but for magnetic metals and some other magnets set the film's thinning and inner displacements and each slab's far face, which DFT holds as they are. r²SCAN+rVV10 in our DFT code (PAW, 480 eV, dipole correction) relaxed up to 6 Å on each side of the interface, and the same atoms of each slab alone, for up to three pairs of endings. The values are those of the pair with the highest work of separation less the cost of its two cuts, which is the potential's less what the bare slabs gain in DFT. Band edges are those of the unstrained bulk crystals in HSE06, plus any spin–orbit shift from r²SCAN in VASP, lined up by the atoms' potentials in each slab's middle, and followed to the interface along any field there.", "check_against_measurements": {"summary": "The barriers were compared with published measurements on 249 pairs, whatever face was measured and with a pair's two barriers related by its measured gap, and were 0.45 eV off for electrons and 0.53 for holes (root mean square), with the largest misses on wide gaps. Their differences between two substrates under one metal beat predicting none, though for electrons only narrowly without the gaps of over 5 eV, but those between two metals on one substrate didn't: they were 0.44 eV off against 0.38, though 70% of those measured at 0.2 eV or more had the right sign. The works were compared with those of 62 pairs, mostly from liquid drops on ceramics or glass and then raised by 28% (the median by which the solid metals' calculated surface energies exceed their liquids' measured surface tensions), and were 0.76 J/m² too high on average, most of all on nitrides, SiC and diamond, and their differences were worse than predicting none (1.04 against 0.54 J/m²). The dipole is unchecked. Where two metals' barriers were calculated to differ by 0.65 eV or more, the measured difference was typically a third of that, so a ranking of metals is the calculation's, and may not hold in real contacts. The 25 electron barriers that were calculated at 0.6 eV or less, with 1.5 eV or more for holes, were 0.5 eV too low on average. About a fifth of the library was added after this comparison: most of its magnets, ordered alloys and semimetals, every crystal of over 24 atoms, and those with Pr, Nd or a noble gas. Eleven electron barriers with those metals, seven of them Cr's, were then 0.77 eV off, or 0.43 without Cr on BN, which was 2.2 eV too low. Three more were stopped unfinished.", "properties": {"electron barrier": {"bar": "missed, with an error in a change of substrate of 0.63 eV, against a bar of 0.40 and 1.31 for predicting no change", "least_change_taken_as_resolved": "0.65 eV"}, "hole barrier": {"bar": "missed, with an error in a change of substrate of 0.80 eV, against a bar of 0.40 and 1.71 for predicting no change", "least_change_taken_as_resolved": "0.8 eV"}}, "failed": {"a barrier's change between two metals on one substrate": "an error of 0.44 eV, against a bar of 0.40 and 0.38 for predicting no change", "work of separation": "an error in a change of 1.04 J/m², against a bar of 0.45 and 0.54 for predicting no change"}}, "known_limit": "Against measurements of liquid metals on crystals with a gap, this method's works of separation did worse than predicting no change. They are those of ideal, clean faces, and can be many times the measured ones, above all on diamond, SiC and nitrides.", "warnings": ["Nothing tests how far the two crystals would react in time, or whether this interface could be grown. Other faces, endings or oxygen contents can give very different values."], "caution": "Some of these results are doubtful; see the notes after them.", "substrate": {"formula": "SrNiF6", "space_group": "R-3m", "lattice_lengths_A": [7.042, 7.042, 6.602], "face": "(11-20)", "cells_in_the_ending": 1, "outer_planes_before_relaxing": "F₂, SrNiF₂ at 1.2 Å, F₂ at 2.5 Å", "on_the_relaxed_bare_face": "each element's outermost atom lies at a depth of 0.0 Å for F, 1.2 Å for Ni and 1.4 Å for Sr", "hse06_gap_eV": 3.84, "r2scan_rvv10_gap_without_spin_orbit_coupling_eV": 2.03, "spin_orbit_coupling_included": true, "bare_ionisation_energy_eV": 10.82, "bare_electron_affinity_eV": 6.98}, "film": {"formula": "MoB", "space_group": "I4_1/amd", "lattice_lengths_A": [3.115, 3.115, 16.951], "face": "(001)", "cells_in_the_ending": 1, "outer_planes_before_relaxing": "B, Mo at 0.7 Å, Mo at 2.5 Å", "on_the_relaxed_bare_face": "each element's outermost atom lies at a depth of 0.0 Å for B and 0.4 Å for Mo", "note": "The lattice lengths are the unstrained crystal's, and the bare levels the strained film's.", "bare_work_function_eV": 4.67}, "fit": "8 cells of MoB(001) on 3 of SrNiF₆(11-20), with [1-10] along [1-10-1], in 80.5 Å² and 240 atoms; the film is strained by +5.0% and −1.2% in the plane and −1.1% along its normal", "values": {"electron_barrier_eV": 0.53, "hole_barrier_eV": 3.3, "work_of_separation_J_per_m2": 2.09, "shortest_distance_across_A": 1.35, "interface_dipole_eV": -2.84}, "standard_errors": {"electron_barrier_eV": 0.2, "hole_barrier_eV": 0.2, "interface_dipole_eV": 0.2}, "definitions": {"electron_barrier_eV": "The substrate's conduction edge less the Fermi level.", "hole_barrier_eV": "The Fermi level less the substrate's valence edge.", "work_of_separation_J_per_m2": "The energy to part the interface into two relaxed slabs, with the film still strained.", "shortest_distance_across_A": "The shortest distance between an atom of the substrate and one of the film.", "interface_dipole_eV": "How far joining raises the film's levels against the substrate's, from where a common vacuum level puts them.", "standard_errors": "Rough allowances for tied endings, a field in a slab, charge in r²SCAN's bands or a semimetal's gap on the k-mesh. They aren't statistical, and leave out the method's own error."}, "search": ["the learned potential PET-MAD, with D3's dispersion, relaxed 32 placings, and has a work of separation of 2.25 J/m² for this one", "SrNiF₆ ends, before relaxing and in one cell of its face, in F₂, SrNiF₂ at 1.2 Å, F₂ at 2.5 Å", "MoB ends, before relaxing and in one cell of its face, in B, Mo at 0.7 Å, Mo at 2.5 Å"], "other_endings": [], "bonding": "shortest distance across 1.35 Å (B–F, the film's atom first); contacts within 1.17 times their covalent radii and 0.7 Å of both atoms' shortest: B–F 1.2 per nm² at 1.35 Å, Mo–F 9.9 per nm² at 1.97–2.28 Å", "structure": {"cell_A": [[4.623, 0.0, 0.0], [0.181, 17.417, 0.0], [0.0, 0.0, 48.0]], "symbols": "F F Sr Ni F F F F F F Sr Ni F F F F F F Sr Ni F F F F F F Sr Ni F F F F F F Sr Ni F F F F F F Sr Ni F F F F F F Sr Ni F F F F F F Sr Ni F F F F F F Sr Ni F F F F F F Sr Ni F F F F F F Sr Ni F F F F F F Sr Ni F F F F F F Sr Ni F F F F F F Sr Ni F F F F F F Sr Ni F F F F F F Sr Ni F F F F F F Sr Ni F F F F F F Sr Ni F F F F B Mo Mo B B Mo Mo B B Mo Mo B B Mo Mo B B Mo Mo B B Mo Mo B B Mo Mo B B Mo Mo B B Mo Mo B B Mo Mo B B Mo Mo B B Mo Mo B B Mo Mo B B Mo Mo B B Mo Mo B B Mo Mo B B Mo Mo B B Mo Mo B B Mo Mo B B Mo Mo B B Mo Mo B B Mo Mo B B Mo Mo B B Mo Mo B", "substrate_atoms": 144, "positions_from_the_learned_potential_A": [[3.39, 0.7, 7.31], [4.35, 5.13, 7.32], [3.88, 2.91, 8.71], [0.83, 5.81, 8.51], [1.64, 4.23, 8.48], [1.49, 1.6, 8.51], [4.37, 5.17, 9.79], [3.42, 0.64, 9.77], [2.68, 3.53, 10.92], [0.45, 2.3, 10.93], [3.14, 5.81, 12.12], [1.57, 2.91, 12.16], [2.32, 1.3, 12.14], [0.82, 4.51, 12.16], [0.44, 2.3, 13.38], [2.71, 3.51, 13.38], [3.45, 0.61, 14.45], [4.32, 5.2, 14.45], [3.88, 2.9, 15.67], [0.83, 5.81, 15.67], [1.57, 4.19, 15.67], [1.58, 1.62, 15.67], [4.32, 5.2, 16.9], [3.45, 0.61, 16.9], [2.71, 3.51, 17.97], [0.44, 2.3, 17.97], [3.14, 5.81, 19.19], [1.57, 2.9, 19.19], [2.31, 1.28, 19.19], [0.84, 4.52, 19.19], [0.44, 2.3, 20.42], [2.71, 3.51, 20.42], [3.45, 0.61, 21.49], [4.32, 5.2, 21.49], [3.92, 2.85, 22.55], [0.82, 5.81, 22.71], [1.66, 4.24, 22.8], [1.54, 1.6, 22.73], [4.3, 5.07, 23.9], [3.4, 0.65, 23.99], [2.81, 3.15, 26.0], [0.52, 2.16, 25.41], [0.24, 17.39, 25.98], [1.34, 3.0, 26.94], [1.87, 1.25, 27.8], [0.81, 4.67, 26.36], [4.45, 2.88, 28.0], [2.41, 5.16, 28.1], [1.91, 6.51, 7.31], [2.87, 10.93, 7.32], [2.4, 8.72, 8.71], [3.97, 11.62, 8.51], [0.16, 10.03, 8.48], [4.64, 7.4, 8.51], [2.89, 10.98, 9.79], [1.94, 6.44, 9.77], [1.2, 9.33, 10.92], [3.59, 8.11, 10.93], [1.66, 11.61, 12.12], [4.71, 8.71, 12.16], [0.84, 7.1, 12.14], [3.97, 10.32, 12.16], [3.58, 8.1, 13.38], [1.22, 9.32, 13.38], [1.96, 6.41, 14.45], [2.84, 11.0, 14.45], [2.4, 8.71, 15.67], [3.97, 11.61, 15.67], [4.71, 9.99, 15.67], [0.1, 7.42, 15.67], [2.84, 11.0, 16.9], [1.96, 6.41, 16.9], [1.22, 9.32, 17.97], [3.58, 8.1, 17.97], [1.66, 11.61, 19.19], [0.09, 8.71, 19.19], [0.83, 7.09, 19.19], [3.98, 10.33, 19.19], [3.58, 8.1, 20.42], [1.22, 9.32, 20.42], [1.96, 6.41, 21.49], [2.84, 11.0, 21.49], [2.37, 8.73, 22.52], [3.98, 11.6, 22.72], [0.12, 9.99, 22.76], [4.63, 7.39, 22.76], [2.91, 10.96, 24.04], [1.89, 6.52, 24.01], [1.4, 9.43, 25.52], [4.14, 7.75, 25.6], [3.15, 5.59, 25.86], [0.73, 8.35, 26.75], [4.64, 7.14, 27.97], [0.22, 11.8, 28.07], [4.17, 9.55, 28.17], [1.9, 9.2, 27.91], [0.43, 12.32, 7.31], [1.39, 16.74, 7.32], [0.92, 14.52, 8.71], [2.31, 0.01, 8.51], [3.31, 15.84, 8.48], [3.16, 13.21, 8.51], [1.4, 16.78, 9.79], [0.46, 12.25, 9.77], [4.34, 15.14, 10.92], [2.11, 13.91, 10.93], [4.62, 0.0, 12.12], [3.23, 14.52, 12.16], [3.98, 12.91, 12.14], [2.49, 16.13, 12.16], [2.1, 13.91, 13.38], [4.37, 15.12, 13.38], [0.48, 12.22, 14.45], [1.36, 16.81, 14.45], [0.92, 14.51, 15.67], [2.49, 17.42, 15.67], [3.23, 15.8, 15.67], [3.24, 13.23, 15.67], [1.36, 16.81, 16.9], [0.48, 12.22, 16.9], [4.37, 15.12, 17.97], [2.1, 13.91, 17.97], [0.18, 17.42, 19.19], [3.23, 14.51, 19.19], [3.97, 12.9, 19.19], [2.5, 16.13, 19.19], [2.1, 13.91, 20.42], [4.37, 15.12, 20.42], [0.48, 12.22, 21.49], [1.36, 16.81, 21.49], [0.93, 14.53, 22.59], [2.5, 17.41, 22.7], [3.27, 15.81, 22.72], [3.21, 13.2, 22.79], [1.39, 16.76, 23.97], [0.5, 12.27, 23.92], [4.14, 15.27, 25.12], [1.76, 14.12, 25.26], [1.58, 11.85, 25.97], [3.14, 14.67, 26.44], [3.83, 13.02, 26.26], [2.44, 16.32, 26.65], [2.16, 13.88, 27.91], [4.57, 15.8, 27.92], [4.48, 5.14, 40.69], [2.17, 5.14, 40.37], [4.48, 5.14, 38.48], [2.17, 5.14, 37.87], [1.0, 4.05, 36.79], [3.31, 4.05, 36.1], [1.0, 4.04, 34.37], [3.31, 4.04, 33.69], [4.46, 2.95, 32.62], [2.15, 2.96, 31.99], [4.46, 2.97, 30.03], [2.16, 2.98, 29.85], [4.53, 9.5, 40.69], [2.21, 9.5, 40.37], [4.52, 9.5, 38.48], [2.21, 9.5, 37.87], [1.05, 8.41, 36.79], [3.36, 8.41, 36.1], [1.03, 8.43, 34.34], [3.37, 8.42, 33.64], [4.5, 7.32, 32.61], [2.19, 7.31, 32.01], [4.54, 7.23, 30.06], [2.23, 7.29, 29.87], [2.19, 7.32, 40.69], [4.5, 7.32, 40.37], [2.19, 7.32, 38.48], [4.5, 7.32, 37.87], [3.33, 6.23, 36.79], [1.02, 6.23, 36.1], [3.35, 6.24, 34.37], [1.03, 6.23, 33.69], [2.17, 5.13, 32.65], [4.49, 5.14, 32.01], [2.23, 5.14, 30.04], [4.55, 5.12, 29.86], [4.57, 13.85, 40.69], [2.26, 13.85, 40.37], [4.57, 13.85, 38.48], [2.26, 13.85, 37.87], [1.09, 12.76, 36.79], [3.4, 12.76, 36.1], [1.09, 12.77, 34.35], [3.4, 12.77, 33.66], [4.54, 11.68, 32.6], [2.23, 11.69, 31.96], [4.6, 11.75, 30.0], [2.3, 11.67, 29.81], [2.24, 11.68, 40.69], [4.55, 11.68, 40.37], [2.24, 11.67, 38.48], [4.55, 11.67, 37.87], [3.38, 10.58, 36.79], [1.07, 10.59, 36.1], [3.38, 10.58, 34.33], [1.05, 10.58, 33.63], [2.2, 9.5, 32.58], [4.51, 9.5, 31.86], [2.11, 9.45, 30.04], [4.46, 9.46, 29.48], [4.43, 0.79, 40.69], [2.12, 0.79, 40.37], [4.43, 0.79, 38.48], [2.12, 0.79, 37.87], [1.14, 17.12, 36.79], [3.45, 17.12, 36.1], [1.14, 17.12, 34.35], [3.44, 17.11, 33.63], [4.59, 16.04, 32.6], [2.28, 16.03, 31.92], [4.57, 16.02, 29.89], [2.27, 16.07, 29.74], [2.28, 16.03, 40.69], [4.59, 16.03, 40.37], [2.28, 16.03, 38.48], [4.59, 16.03, 37.87], [3.42, 14.94, 36.79], [1.11, 14.94, 36.1], [3.42, 14.95, 34.35], [1.12, 14.95, 33.65], [2.26, 13.87, 32.6], [4.57, 13.86, 31.97], [2.27, 13.87, 29.96], [4.58, 13.86, 29.83], [2.15, 2.97, 40.69], [4.46, 2.97, 40.37], [2.14, 2.96, 38.48], [4.46, 2.96, 37.87], [3.29, 1.88, 36.79], [0.98, 1.88, 36.1], [3.28, 1.86, 34.36], [0.97, 1.86, 33.65], [2.11, 0.78, 32.59], [4.43, 0.78, 31.94], [2.07, 0.84, 29.89], [4.39, 0.78, 29.78]], "relaxed_positions_A": [[3.39, 0.7, 7.31], [4.35, 5.13, 7.32], [3.88, 2.91, 8.71], [0.83, 5.81, 8.51], [1.64, 4.23, 8.48], [1.49, 1.6, 8.51], [4.37, 5.17, 9.79], [3.42, 0.64, 9.77], [2.68, 3.53, 10.92], [0.45, 2.3, 10.93], [3.14, 5.81, 12.12], [1.57, 2.91, 12.16], [2.32, 1.3, 12.14], [0.82, 4.51, 12.16], [0.44, 2.3, 13.38], [2.71, 3.51, 13.38], [3.45, 0.61, 14.45], [4.32, 5.2, 14.45], [3.88, 2.9, 15.67], [0.83, 5.81, 15.67], [1.57, 4.19, 15.67], [1.58, 1.62, 15.67], [4.32, 5.2, 16.9], [3.45, 0.61, 16.9], [2.71, 3.51, 17.97], [0.44, 2.3, 17.97], [3.14, 5.81, 19.19], [1.57, 2.9, 19.19], [2.31, 1.28, 19.19], [0.84, 4.52, 19.19], [0.44, 2.3, 20.42], [2.71, 3.51, 20.42], [3.45, 0.61, 21.49], [4.32, 5.2, 21.49], [3.97, 2.85, 22.65], [0.84, 5.81, 22.72], [1.66, 4.22, 22.8], [1.57, 1.62, 22.73], [4.31, 5.07, 23.9], [3.42, 0.66, 23.97], [2.79, 3.12, 25.99], [0.48, 2.17, 25.28], [0.22, 17.43, 26.0], [1.31, 2.97, 26.93], [1.86, 1.28, 27.69], [0.79, 4.6, 26.31], [4.41, 2.9, 27.93], [2.31, 5.3, 28.06], [1.91, 6.51, 7.31], [2.87, 10.93, 7.32], [2.4, 8.72, 8.71], [3.97, 11.62, 8.51], [0.16, 10.03, 8.48], [4.64, 7.4, 8.51], [2.89, 10.98, 9.79], [1.94, 6.44, 9.77], [1.2, 9.33, 10.92], [3.59, 8.11, 10.93], [1.66, 11.61, 12.12], [4.71, 8.71, 12.16], [0.84, 7.1, 12.14], [3.97, 10.32, 12.16], [3.58, 8.1, 13.38], [1.22, 9.32, 13.38], [1.96, 6.41, 14.45], [2.84, 11.0, 14.45], [2.4, 8.71, 15.67], [3.97, 11.61, 15.67], [4.71, 9.99, 15.67], [0.1, 7.42, 15.67], [2.84, 11.0, 16.9], [1.96, 6.41, 16.9], [1.22, 9.32, 17.97], [3.58, 8.1, 17.97], [1.66, 11.61, 19.19], [0.09, 8.71, 19.19], [0.83, 7.09, 19.19], [3.98, 10.33, 19.19], [3.58, 8.1, 20.42], [1.22, 9.32, 20.42], [1.96, 6.41, 21.49], [2.84, 11.0, 21.49], [2.38, 8.73, 22.62], [3.99, 11.6, 22.72], [0.12, 9.98, 22.75], [4.66, 7.4, 22.74], [2.92, 10.97, 24.01], [1.92, 6.52, 24.02], [1.44, 9.43, 25.42], [4.25, 7.68, 25.53], [3.17, 5.55, 25.88], [0.79, 8.36, 26.68], [4.67, 7.17, 27.92], [0.12, 11.84, 28.03], [4.21, 9.58, 28.08], [1.93, 9.25, 27.87], [0.43, 12.32, 7.31], [1.39, 16.74, 7.32], [0.92, 14.52, 8.71], [2.31, 0.01, 8.51], [3.31, 15.84, 8.48], [3.16, 13.21, 8.51], [1.4, 16.78, 9.79], [0.46, 12.25, 9.77], [4.34, 15.14, 10.92], [2.11, 13.91, 10.93], [4.62, 0.0, 12.12], [3.23, 14.52, 12.16], [3.98, 12.91, 12.14], [2.49, 16.13, 12.16], [2.1, 13.91, 13.38], [4.37, 15.12, 13.38], [0.48, 12.22, 14.45], [1.36, 16.81, 14.45], [0.92, 14.51, 15.67], [2.49, 17.42, 15.67], [3.23, 15.8, 15.67], [3.24, 13.23, 15.67], [1.36, 16.81, 16.9], [0.48, 12.22, 16.9], [4.37, 15.12, 17.97], [2.1, 13.91, 17.97], [0.18, 17.42, 19.19], [3.23, 14.51, 19.19], [3.97, 12.9, 19.19], [2.5, 16.13, 19.19], [2.1, 13.91, 20.42], [4.37, 15.12, 20.42], [0.48, 12.22, 21.49], [1.36, 16.81, 21.49], [0.92, 14.53, 22.72], [2.5, 17.42, 22.71], [3.25, 15.81, 22.7], [3.23, 13.21, 22.77], [1.39, 16.78, 23.95], [0.52, 12.24, 23.91], [4.16, 15.31, 25.1], [1.77, 14.07, 25.13], [1.57, 11.86, 26.02], [3.12, 14.67, 26.38], [3.82, 13.04, 26.16], [2.43, 16.32, 26.59], [2.15, 13.9, 27.83], [4.57, 15.86, 27.89], [4.45, 5.19, 40.67], [2.14, 5.19, 40.34], [4.45, 5.19, 38.46], [2.14, 5.19, 37.84], [0.97, 4.1, 36.77], [3.28, 4.1, 36.08], [0.98, 4.09, 34.33], [3.28, 4.09, 33.63], [4.43, 3.0, 32.57], [2.12, 3.01, 31.93], [4.44, 3.01, 30.0], [2.13, 3.03, 29.73], [4.5, 9.54, 40.67], [2.18, 9.54, 40.34], [4.5, 9.54, 38.46], [2.18, 9.54, 37.84], [1.02, 8.45, 36.77], [3.33, 8.45, 36.08], [1.01, 8.47, 34.31], [3.34, 8.47, 33.59], [4.48, 7.37, 32.57], [2.17, 7.35, 31.97], [4.5, 7.3, 30.04], [2.2, 7.35, 29.81], [2.16, 7.37, 40.67], [4.47, 7.37, 40.34], [2.16, 7.36, 38.46], [4.47, 7.36, 37.84], [3.31, 6.27, 36.77], [0.99, 6.28, 36.08], [3.31, 6.28, 34.34], [0.99, 6.28, 33.64], [2.14, 5.18, 32.59], [4.45, 5.19, 31.98], [2.18, 5.19, 30.02], [4.49, 5.17, 29.79], [4.54, 13.9, 40.67], [2.23, 13.9, 40.34], [4.54, 13.89, 38.46], [2.23, 13.89, 37.84], [1.06, 12.81, 36.77], [3.37, 12.81, 36.08], [1.06, 12.81, 34.32], [3.37, 12.81, 33.62], [4.51, 11.73, 32.55], [2.2, 11.73, 31.94], [4.54, 11.79, 30.0], [2.24, 11.71, 29.76], [2.21, 11.72, 40.67], [4.52, 11.72, 40.34], [2.21, 11.72, 38.46], [4.52, 11.72, 37.84], [3.35, 10.63, 36.77], [1.04, 10.63, 36.08], [3.36, 10.62, 34.3], [1.02, 10.62, 33.58], [2.17, 9.55, 32.55], [4.48, 9.56, 31.81], [2.12, 9.51, 30.02], [4.47, 9.52, 29.4], [4.41, 0.83, 40.67], [2.09, 0.83, 40.34], [4.41, 0.83, 38.46], [2.09, 0.83, 37.84], [1.11, 17.16, 36.77], [3.42, 17.16, 36.08], [1.11, 17.16, 34.32], [3.42, 17.16, 33.6], [4.56, 16.08, 32.55], [2.25, 16.08, 31.91], [4.55, 16.07, 29.9], [2.24, 16.09, 29.68], [2.25, 16.07, 40.67], [4.56, 16.07, 40.34], [2.25, 16.07, 38.46], [4.56, 16.07, 37.84], [3.4, 14.98, 36.77], [1.08, 14.98, 36.08], [3.39, 14.99, 34.32], [1.09, 14.99, 33.61], [2.23, 13.91, 32.55], [4.54, 13.9, 31.94], [2.24, 13.92, 29.95], [4.54, 13.91, 29.75], [2.12, 3.01, 40.67], [4.43, 3.01, 40.34], [2.12, 3.01, 38.46], [4.43, 3.01, 37.84], [3.26, 1.92, 36.77], [0.95, 1.92, 36.08], [3.26, 1.91, 34.32], [0.95, 1.91, 33.61], [2.09, 0.83, 32.54], [4.4, 0.83, 31.92], [2.07, 0.86, 29.92], [4.38, 0.83, 29.72]], "largest_force_eV_per_A": 0.075}, "notes_on_the_results": {"warnings": ["The Fermi level has reached r²SCAN's own conduction band, whose carriers hold it back, so the barriers are less sure. The edges are read just behind the relaxed atoms.", "The joined cell has rearranged, moving an atom of F in SrNiF₆ by 2.5 Å, and another search could end elsewhere.", "The crystals have begun to react or mix, and the values include that. These atoms have lost at least half of their shortest bonds to their own crystal, and are bonded to the other: 3 F of SrNiF₆ (from Ni to Mo)."]}, "run_times": ["structure search with the learned potential PET-MAD and D3 (240 atoms): 937 s on 16 vCPUs (AMD EPYC).", "r²SCAN+rVV10 potentials and edges of a bulk crystal in our DFT code (8 atoms): 7 s on 16 vCPUs (AMD EPYC).", "HSE06 band edges of a bulk crystal in our DFT code (8 atoms): 7 s on 16 vCPUs (AMD EPYC).", "r²SCAN+rVV10 relaxation of a slab in our DFT code, 4 runs (96 to 240 atoms): 127 to 4,357 s each on 16 vCPUs (AMD EPYC, Intel Xeon).", "r²SCAN+rVV10 single point of a slab in our DFT code (240 atoms): 431 s on 60 vCPUs (Intel Xeon).", "r²SCAN+rVV10 single point of a slab in our DFT code, 2 runs (96 to 144 atoms): 129 to 154 s each on 16 vCPUs (AMD EPYC, Intel Xeon)."]}